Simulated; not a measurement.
{"material": "Fm-3m K₂PtCl₆(100) on P4₂/mnm PbO₂(110)", "family": "junctions of semiconductors and insulators", "design": {"substrate": "PbO2", "film": "K2PtCl6", "fit": 1}, "method": "Our DFT code. r²SCAN+rVV10 with PAW at 480 eV and a dipole correction, on two stoichiometric slabs that meet at one interface, in vacuum. A metal's slab is about 12 Å thick, and another's about 18 to 22 Å, or less in the densest crystals. The learned potential PET-MAD, with D3, thins the strained film, relaxes each slab's far face, and searches the placings of a few stored endings. It moves a magnetic metal, and some other magnets, only as a whole, and those thin as a usual metal does. For up to three pairs of endings, DFT then relaxes up to 6 Å on each side of the interface, with the rest of the film rigid, and the same atoms of each slab alone. The values are those of the pair with the highest work of separation less the cost of its two cuts, which is the potential's less what the bare slabs gain in DFT. Band edges are the unstrained bulk crystals' in HSE06, plus spin–orbit shifts from r²SCAN in VASP where an element is as heavy as Cu (in a magnet, only with Se, Br, Te or I). They are lined up by the atoms' potentials in each slab's middle, and followed to the interface along any field there. Where a metal's carriers enter r²SCAN's own bands, they are read just behind the relaxed atoms. The crystals were relaxed once beforehand in VASP's r²SCAN+rVV10, and PET-MAD ranked their faces.", "check_against_measurements": {"summary": "The valence offsets were compared with published measurements on 103 pairs, whatever face was measured, and the conduction offsets on 40, many of them derived from measured gaps. They were 0.91 and 0.93 eV off (root mean square). Half of the valence offsets were within 0.38 eV, but 19 missed by over 1 eV, and the worst by 3.9 eV. Sorted afterwards, those with a face that is said to be made neutral by a partly filled plane, or with a warning of a field, did no better than predicting no change, and those with a gap of over 6 eV were about 1.2 eV off. The work and the dipole are unchecked. About a fifth of the library was added after this comparison: most of its magnets, ordered alloys and semimetals, every crystal of over 24 atoms, and those with Pr, Nd or a noble gas.", "properties": {"valence offset": {"bar": "missed, with a mean error in a change of 0.92 eV, against a bar of 0.35 and 1.76 for predicting no change", "least_change_taken_as_resolved": "0.95 eV"}, "conduction offset": {"bar": "missed, with a mean error in a change of 0.70 eV, against a bar of 0.35 and 1.42 for predicting no change", "least_change_taken_as_resolved": "0.95 eV"}}}, "known_limit": "Our DFT code often warns that a k-mesh, which is shifted off Γ, lacks the crystal's symmetry. For 107 bulk crystals with that warning, the HSE06 gaps were within 0.1 eV of VASP's. Its effect on the slabs is untested.", "no_result": "PbO₂ has no gap in HSE06 with spin–orbit coupling.", "run_times": ["r²SCAN+rVV10 potentials and edges of a bulk crystal in our DFT code, 2 runs (6 to 9 atoms): 11 to 19 s each on 16 vCPUs (AMD EPYC, Intel Xeon).", "HSE06 band edges of a bulk crystal in our DFT code, 2 runs (6 to 9 atoms): 9 to 14 s each on 16 vCPUs (AMD EPYC).", "structure search with the learned potential PET-MAD and D3 (120 atoms): 484 s on 16 vCPUs (AMD EPYC)."]}